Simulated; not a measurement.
{"formula": "GdYO3", "space_group": "Pnma", "property": "Bader charges", "method": {"name": "r²SCAN, with Bader's analysis of the density", "program": "our DFT code", "known_error": "In our tests on over 100 crystals, our DFT code's and VASP's mean charges of an element differed by 0.01 e in the median, and by about 0.3 e at most, in perchlorates, where our DFT code's match a calculation with all the electrons."}, "notes": ["A Bader charge is not an oxidation state: in a salt it's usually smaller, and in an alloy it also counts how the atoms share the space.", "Our own script averages the atoms' charges, and gives any maximum of the density on a bond between two like atoms of a non-metal or metalloid to those atoms.", "The remaining notes are on the crystal's structure and ground state.", "The gap in r²SCAN is typically 20 to 30% too narrow, by our tests.", "r²SCAN can choose the wrong magnetic order, or give one to a crystal that really has none."], "caution": "The crystal's structure or ground state is in some doubt; see the notes after the results.", "structure": {"cell": {"a": 5.936, "b": 8.649, "c": 5.686}, "sites": [["Y", "4c", 0.0511, 0.25, 0.4764], ["Gd", "4a", 0, 0, 0], ["O", "4c", 0.4067, 0.25, 0.6604], ["O", "8d", 0.1904, 0.588, 0.6875]], "relaxed_in": "r²SCAN", "starting_structure": "a guess, made by putting other elements into a known structure and scaling its cell"}, "values": {"mean_charges_e": {"Gd": 2.11, "Y": 2.2, "O": -1.44}, "mean_basin_volumes_Å3": {"Y": 13.4, "Gd": 14.3, "O": 15.1}}, "ground_state": {"method": "r²SCAN", "program": "our DFT code", "energy_above_hull_meV_per_atom": 132, "magnetic_order": "antiferromagnetic"}, "notes_on_the_results": {"notes": ["The remaining notes are on the crystal's structure and ground state.", "Another structure of this formula, one built by analogy with a form of GdErO₃, in space group C2, lies 128 meV per atom below the crystal."]}, "run_times": {"this_property": ["Our DFT code, r²SCAN single point with Bader charges (20 atoms, 150 k-points, spin-polarised): 34 s on 16 vCPUs (AMD EPYC)."]}}